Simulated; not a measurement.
{"formula": "In2S5", "space_group": "Cc", "property": "effective masses", "method": {"name": "r²SCAN+rVV10 without spin–orbit coupling or phonons, as the bare bands' conductivity masses, averaged over each edge's carriers at 300 K", "program": "The DFT code and BoltzTraP2 26.3.1", "known_error": "In our tests against HSE06 with spin–orbit coupling, r²SCAN's mean masses were 8% off for the electrons of 12 semiconductors and 13% off for the holes of nine, which were mostly too light."}, "notes": ["A carrier's mass is the harmonic mean over directions.", "The distance to the next band is the least at one k-point, among the states within 0.1 eV of the edge.", "The remaining notes are on the crystal's structure and ground state.", "The gap in r²SCAN+rVV10 is typically 20 to 30% too narrow, by our tests."], "caution": "The crystal's structure or ground state is in some doubt; see the notes after the results.", "values": {"electron_mass_mₑ": 0.35, "electron_masses_by_direction_mₑ": {"along b": 0.29, "at 2° from [10−1]": 0.35, "at 21° from the normal to the bc plane": 0.45}, "electron_density_of_states_mass_mₑ": 0.34, "effective_density_of_conduction_states_at_300_K_per_cm3": 5.1e+18, "conduction_bottom_at": "Γ", "distance_to_the_next_conduction_band_eV": 0.61, "hole_mass_mₑ": 2.1, "hole_masses_by_direction_mₑ": {"at 10° from the normal to the ab plane": 1.7, "at 10° from a": 2.1, "along b": 2.6}, "hole_density_of_states_mass_mₑ": 4.2, "effective_density_of_valence_states_at_300_K_per_cm3": 2.1e+20, "valence_top_at": "Γ", "distance_to_the_next_valence_band_eV": 0.0}, "structure": {"cell": {"a": 3.98, "b": 14.93, "c": 11.157, "beta": 94.26}, "sites": [["In", "4a", 0, 0.0127, 0], ["In", "4a", 0.0507, 0.3765, 0.7427], ["S", "4a", 0.0512, 0.0199, 0.2612], ["S", "4a", 0.1035, 0.3167, 0.1374], ["S", "4a", 0.3729, 0.3509, 0.9906], ["S", "4a", 0.4358, 0.2819, 0.2788], ["S", "4a", 0.4979, 0.1122, 1.0104]], "relaxed_in": "r²SCAN+rVV10", "starting_structure": "a guess, made by putting other elements into another crystal's structure, and relaxing or resizing it with learned potentials"}, "ground_state": {"method": "r²SCAN+rVV10", "program": "dft", "energy_above_hull_meV_per_atom": 73, "magnetic_order": "none"}, "notes_on_the_results": {"notes": ["The remaining notes are on the crystal's structure and ground state.", "The crystal's strongest bonds, judged by their lengths, formed layers before its relaxation, and now form a three-dimensional network.", "Learned potentials relaxed some other structures of this formula and put them higher, and DFT didn't calculate them, so one may still be lower."]}, "run_times": {"this_property": ["r²SCAN+rVV10 single point with band energies, 6 runs (14 atoms, 40 k-points): from 10 s (bands at 62 k-points) to 25 s (bands at 235 k-points) on 16 vCPUs (AMD EPYC), summing to 1.8 min.", "r²SCAN+rVV10 single point with band energies (14 atoms, 40 k-points, bands at 1 k-point): 11 s on 4 vCPUs (AMD EPYC).", "BoltzTraP2, band interpolation and Boltzmann transport (14 atoms, 3 bands, 747 irreducible k-points): 32 s on 4 vCPUs (AMD EPYC).", "Together these used 32 vCPU-minutes."]}}